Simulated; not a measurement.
{"material": "P4₁32 Ta₃Al₂C(100) on P4₂/mcm AgTaF₆(001)", "family": "metals on semiconductors and insulators", "design": {"substrate": "AgTaF6", "film": "Ta3Al2C", "fit": 1}, "method": "One abrupt interface between two stoichiometric slabs in vacuum, at 0 K, with the film strained to the substrate. Indices are on the axes of each space group's standard setting. Each crystal was relaxed beforehand in r²SCAN+rVV10 in VASP. The learned potential PET-MAD ranked its faces and endings, and with D3 chose the arrangement, and but for magnetic metals and some other magnets set the film's thinning and inner displacements and each slab's far face, which DFT holds as they are. r²SCAN+rVV10 in our DFT code (PAW, 480 eV, dipole correction) relaxed up to 6 Å on each side of the interface, and the same atoms of each slab alone, for up to three pairs of endings. The values are those of the pair with the highest work of separation less the cost of its two cuts, which is the potential's less what the bare slabs gain in DFT. Band edges are those of the unstrained bulk crystals in HSE06, plus any spin–orbit shift from r²SCAN in VASP, lined up by the atoms' potentials in each slab's middle, and followed to the interface along any field there.", "check_against_measurements": {"summary": "The barriers were compared with published measurements on 249 pairs, whatever face was measured and with a pair's two barriers related by its measured gap, and were 0.45 eV off for electrons and 0.53 for holes (root mean square), with the largest misses on wide gaps. Their differences between two substrates under one metal beat predicting none, though for electrons only narrowly without the gaps of over 5 eV, but those between two metals on one substrate didn't: they were 0.44 eV off against 0.38, though 70% of those measured at 0.2 eV or more had the right sign. The works were compared with those of 62 pairs, mostly from liquid drops on ceramics or glass and then raised by 28% (the median by which the solid metals' calculated surface energies exceed their liquids' measured surface tensions), and were 0.76 J/m² too high on average, most of all on nitrides, SiC and diamond, and their differences were worse than predicting none (1.04 against 0.54 J/m²). The dipole is unchecked. Where two metals' barriers were calculated to differ by 0.65 eV or more, the measured difference was typically a third of that, so a ranking of metals is the calculation's, and may not hold in real contacts. The 25 electron barriers that were calculated at 0.6 eV or less, with 1.5 eV or more for holes, were 0.5 eV too low on average. About a fifth of the library was added after this comparison: most of its magnets, ordered alloys and semimetals, every crystal of over 24 atoms, and those with Pr, Nd or a noble gas. Eleven electron barriers with those metals, seven of them Cr's, were then 0.77 eV off, or 0.43 without Cr on BN, which was 2.2 eV too low. Three more were stopped unfinished.", "properties": {"electron barrier": {"bar": "missed, with an error in a change of substrate of 0.63 eV, against a bar of 0.40 and 1.31 for predicting no change", "least_change_taken_as_resolved": "0.65 eV"}, "hole barrier": {"bar": "missed, with an error in a change of substrate of 0.80 eV, against a bar of 0.40 and 1.71 for predicting no change", "least_change_taken_as_resolved": "0.8 eV"}}, "failed": {"a barrier's change between two metals on one substrate": "an error of 0.44 eV, against a bar of 0.40 and 0.38 for predicting no change", "work of separation": "an error in a change of 1.04 J/m², against a bar of 0.45 and 0.54 for predicting no change"}}, "known_limit": "Against measurements of liquid metals on crystals with a gap, this method's works of separation did worse than predicting no change. They are those of ideal, clean faces, and can be many times the measured ones, above all on diamond, SiC and nitrides.", "warnings": ["Nothing tests how far the two crystals would react in time, or whether this interface could be grown. Other faces, endings or oxygen contents can give very different values."], "caution": "Some of these results are doubtful; see the notes after them.", "substrate": {"formula": "AgTaF6", "space_group": "P4_2/mcm", "lattice_lengths_A": [4.951, 4.951, 9.277], "face": "(001)", "cells_in_the_ending": 2, "outer_planes_before_relaxing": "Ag, F₄ at 1.0 Å, Ta₂F₄ at 2.3 Å", "on_the_relaxed_bare_face": "each element's outermost atom lies at a depth of 0.0 Å for F, 0.2 Å for Ag and 1.5 Å for Ta", "hse06_gap_eV": 5.2, "r2scan_rvv10_gap_without_spin_orbit_coupling_eV": 3.81, "spin_orbit_coupling_included": true, "bare_ionisation_energy_eV": 8.13, "bare_electron_affinity_eV": 2.93}, "film": {"formula": "Ta3Al2C", "space_group": "P4_132", "lattice_lengths_A": [7.043, 7.043, 7.043], "face": "(100)", "cells_in_the_ending": 1, "outer_planes_before_relaxing": "TaAl, TaC at 0.6 Å, TaAl at 1.0 Å, TaAl at 1.8 Å", "on_the_relaxed_bare_face": "each element's outermost atom lies at a depth of 0.0 Å for Al, 0.0 Å for Ta and 0.5 Å for C", "note": "The lattice lengths are the unstrained crystal's, and the bare levels the strained film's.", "bare_work_function_eV": 4.09}, "fit": "2 cells of Ta₃Al₂C(100) on 4 of AgTaF₆(001), with [011] along [100], in 98.0 Å² and 212 atoms; the film is strained by −0.6% and −0.6% in the plane and +0.6% along its normal", "values": {"electron_barrier_eV": 0.97, "hole_barrier_eV": 4.23, "work_of_separation_J_per_m2": 1.56, "shortest_distance_across_A": 2.11, "interface_dipole_eV": 0.19}, "standard_errors": {"work_of_separation_J_per_m2": 0.04, "electron_barrier_eV": 0.07, "hole_barrier_eV": 0.07, "interface_dipole_eV": 0.18}, "definitions": {"electron_barrier_eV": "The substrate's conduction edge less the Fermi level.", "hole_barrier_eV": "The Fermi level less the substrate's valence edge.", "work_of_separation_J_per_m2": "The energy to part the interface into two relaxed slabs, with the film still strained.", "shortest_distance_across_A": "The shortest distance between an atom of the substrate and one of the film.", "interface_dipole_eV": "How far joining raises the film's levels against the substrate's, from where a common vacuum level puts them.", "standard_errors": "Rough allowances for tied endings, a field in a slab, charge in r²SCAN's bands or a semimetal's gap on the k-mesh. They aren't statistical, and leave out the method's own error."}, "search": ["the learned potential PET-MAD, with D3's dispersion, relaxed 96 placings of 3 pairs of endings, and has a work of separation of 1.69 J/m² for this one", "AgTaF₆(001) is made neutral by a partly filled outer plane, and ends, before relaxing and in 2 cells of its face, in Ag, F₄ at 1.0 Å, Ta₂F₄ at 2.3 Å", "Ta₃Al₂C ends, before relaxing and in one cell of its face, in TaAl, TaC at 0.6 Å, TaAl at 1.0 Å, TaAl at 1.8 Å", "Ta₃Al₂C is chiral, and the search may have laid it in either hand"], "other_endings": ["in the same DFT with Ta₃Al₂C ending in TaC, TaAl at 0.5 Å, TaAl at 1.3 Å, TaC at 1.8 Å, which ranks 0.01 J/m² behind: electron barrier 0.82 eV, hole barrier 4.37 eV, dipole +0.55 eV and work of separation 1.49 J/m², with a bare work function of 4.31 eV for Ta₃Al₂C and Ta–F nearest across (its joined cell's furthest atom, of F, moved 1.31 Å; less sure, for a rearranged joined cell)", "in the same DFT with Ta₃Al₂C ending in TaAl, TaAl at 0.9 Å, TaC at 1.4 Å, TaAl at 1.8 Å, which ranks 0.17 J/m² behind: electron barrier 0.69 eV, hole barrier 4.51 eV, dipole +0.64 eV and work of separation 1.34 J/m², with a bare work function of 4.26 eV for Ta₃Al₂C and Al–F nearest across (its joined cell's furthest atom, of Ag, moved 2.83 Å; less sure, for a rearranged joined cell)", "another pair of endings ties with the first, in this ranking or in the potential's alone, so its values could have come first"], "bonding": "shortest distance across 2.11 Å (Ta–F, the film's atom first); contacts within 1.17 times their covalent radii and 0.7 Å of both atoms' shortest: Ta–F 4.1 per nm² at 2.11–2.42 Å, C–Ag 1.0 per nm² at 2.46 Å, Al–Ag 3.1 per nm² at 2.60–2.65 Å, Ta–Ag 6.1 per nm² at 2.85–2.99 Å", "structure": {"cell_A": [[9.902, 0.0, 0.0], [0.0, 9.902, 0.0], [0.0, 0.0, 44.8]], "symbols": "Ag F F F F Ta F F Ta F F F F F F Ag Ag F F F F Ta F F Ta F F F F F F Ag Ag F F F F Ta F F Ta F F F F F F Ag Ag F F F F Ta F F Ta F F F F F F Ag Ag F F F F Ta F F Ta F F F F F F Ag Ag F F F F Ta F F Ta F F F F F F Ag Ag F F F F Ta F F Ta F F F F F F Ag Ag F F F F Ta F F Ta F F F F F F Ag Ta Al Ta C Al Ta Ta Al Ta C Al Ta Ta Al Ta C Al Ta Ta Al Ta C Al Ta Ta Al Ta C Al Ta Ta Al Ta C Al Ta Ta Al Ta C Al Ta Ta Al Ta C Al Ta Ta Al Ta C Al Ta Ta Al Ta C Al Ta Ta Al Ta C Al Ta Ta Al Ta C Al Ta Ta Al Ta C Al Ta Ta Al Ta C Al Ta", "substrate_atoms": 128, "positions_from_the_learned_potential_A": [[9.89, 9.87, 7.21], [3.44, 8.21, 7.18], [1.56, 6.42, 7.27], [3.38, 3.41, 7.28], [1.52, 1.6, 7.2], [2.57, 7.23, 8.61], [1.3, 8.68, 8.77], [3.93, 5.93, 8.69], [2.38, 2.61, 8.63], [1.01, 3.9, 8.71], [3.67, 1.17, 8.8], [1.63, 6.36, 10.0], [3.62, 8.28, 9.84], [1.35, 1.55, 9.87], [3.32, 3.49, 10.01], [9.87, 9.88, 11.02], [9.89, 4.94, 10.99], [1.52, 8.39, 11.98], [3.44, 6.47, 11.98], [1.52, 3.44, 11.98], [3.44, 1.52, 11.98], [2.48, 7.43, 13.32], [3.83, 8.78, 13.32], [1.12, 6.07, 13.32], [2.48, 2.48, 13.32], [3.83, 3.83, 13.32], [1.12, 1.12, 13.32], [3.44, 6.47, 14.66], [1.52, 8.39, 14.66], [3.44, 1.52, 14.66], [1.52, 3.44, 14.66], [0.0, 0.0, 15.64], [0.0, 4.95, 15.64], [3.44, 8.39, 16.62], [1.52, 6.47, 16.62], [3.44, 3.44, 16.62], [1.52, 1.52, 16.62], [2.48, 7.43, 17.96], [1.12, 8.78, 17.96], [3.83, 6.07, 17.96], [2.48, 2.48, 17.96], [1.12, 3.83, 17.96], [3.83, 1.12, 17.96], [1.55, 6.57, 19.41], [3.37, 8.46, 19.31], [1.57, 1.52, 19.36], [3.38, 3.46, 19.34], [0.26, 9.66, 20.13], [0.07, 4.92, 20.0], [1.51, 8.42, 21.87], [3.61, 6.66, 21.2], [1.44, 3.3, 21.37], [3.81, 1.68, 21.4], [2.9, 7.45, 22.74], [3.93, 9.03, 22.59], [1.66, 6.05, 23.0], [2.72, 2.69, 22.58], [3.9, 4.15, 22.26], [1.8, 1.12, 23.03], [4.28, 6.64, 23.75], [2.28, 8.03, 24.62], [4.13, 2.22, 24.04], [1.9, 3.59, 24.01], [9.25, 4.27, 25.29], [4.94, 9.87, 7.21], [8.39, 8.21, 7.18], [6.51, 6.42, 7.27], [8.33, 3.41, 7.28], [6.47, 1.6, 7.2], [7.52, 7.23, 8.61], [6.25, 8.68, 8.77], [8.88, 5.93, 8.69], [7.33, 2.61, 8.63], [5.96, 3.9, 8.71], [8.62, 1.17, 8.8], [6.58, 6.36, 10.0], [8.57, 8.28, 9.84], [6.3, 1.55, 9.87], [8.27, 3.49, 10.01], [4.92, 9.88, 11.02], [4.94, 4.94, 10.99], [6.47, 8.39, 11.98], [8.39, 6.47, 11.98], [6.47, 3.44, 11.98], [8.39, 1.52, 11.98], [7.43, 7.43, 13.32], [8.78, 8.78, 13.32], [6.07, 6.07, 13.32], [7.43, 2.48, 13.32], [8.78, 3.83, 13.32], [6.07, 1.12, 13.32], [8.39, 6.47, 14.66], [6.47, 8.39, 14.66], [8.39, 1.52, 14.66], [6.47, 3.44, 14.66], [4.95, 0.0, 15.64], [4.95, 4.95, 15.64], [8.39, 8.39, 16.62], [6.47, 6.47, 16.62], [8.39, 3.44, 16.62], [6.47, 1.52, 16.62], [7.43, 7.43, 17.96], [6.07, 8.78, 17.96], [8.78, 6.07, 17.96], [7.43, 2.48, 17.96], [6.07, 3.83, 17.96], [8.78, 1.12, 17.96], [6.51, 6.4, 19.3], [8.31, 8.35, 19.39], [6.51, 1.57, 19.39], [8.29, 3.5, 19.33], [5.05, 9.82, 20.2], [5.15, 4.76, 20.19], [6.21, 7.76, 21.44], [8.65, 6.29, 21.51], [6.69, 3.41, 21.8], [8.88, 1.71, 21.15], [7.62, 7.46, 22.61], [8.68, 8.88, 22.0], [6.9, 5.85, 23.36], [7.82, 2.13, 22.63], [8.99, 3.62, 23.04], [6.53, 0.82, 22.26], [9.13, 7.24, 24.03], [6.81, 8.48, 23.95], [8.9, 0.99, 23.68], [7.01, 2.49, 24.41], [6.25, 5.12, 25.59], [4.33, 3.92, 37.62], [3.6, 1.18, 37.62], [7.26, 3.72, 36.97], [2.43, 4.36, 37.19], [5.91, 6.19, 36.98], [0.44, 4.12, 36.63], [3.15, 6.05, 36.0], [5.39, 1.97, 35.87], [2.83, 3.19, 35.35], [3.68, 8.14, 35.51], [5.37, 4.47, 35.05], [3.24, 0.32, 34.84], [5.22, 7.34, 34.25], [1.13, 5.16, 34.07], [2.37, 7.72, 33.68], [2.35, 1.94, 33.66], [3.61, 5.15, 33.28], [4.44, 2.35, 33.07], [6.48, 5.28, 32.47], [9.26, 4.44, 32.29], [1.92, 3.2, 31.9], [6.09, 3.2, 31.9], [4.31, 6.91, 31.51], [1.53, 6.07, 31.35], [4.45, 4.05, 30.72], [3.6, 1.26, 30.52], [7.32, 3.64, 30.1], [2.35, 4.47, 30.15], [6.08, 6.2, 29.74], [0.27, 4.02, 29.54], [3.23, 6.09, 28.97], [5.37, 1.93, 28.75], [2.84, 3.23, 28.45], [3.63, 8.16, 28.33], [5.39, 4.4, 28.01], [3.17, 0.35, 27.8], [5.35, 7.32, 27.23], [1.09, 5.19, 26.96], [2.32, 7.7, 26.73], [2.46, 2.05, 26.65], [3.65, 5.21, 26.28], [4.34, 2.43, 26.08], [9.28, 8.87, 37.62], [8.55, 6.13, 37.62], [2.31, 8.67, 36.97], [7.38, 9.31, 37.19], [0.96, 1.24, 36.98], [5.39, 9.07, 36.63], [8.1, 1.09, 36.0], [0.44, 6.92, 35.87], [7.78, 8.14, 35.35], [8.63, 3.19, 35.51], [0.42, 9.42, 35.05], [8.19, 5.27, 34.84], [0.27, 2.39, 34.25], [6.08, 0.21, 34.07], [7.32, 2.76, 33.68], [7.3, 6.89, 33.66], [8.56, 0.2, 33.28], [9.4, 7.31, 33.07], [1.53, 0.33, 32.47], [4.31, 9.39, 32.29], [6.87, 8.15, 31.9], [1.14, 8.15, 31.9], [9.26, 1.96, 31.51], [6.48, 1.12, 31.35], [9.4, 9.0, 30.71], [8.56, 6.19, 30.52], [2.37, 8.6, 30.13], [7.3, 9.41, 30.15], [1.12, 1.24, 29.72], [5.21, 8.98, 29.58], [8.17, 1.12, 28.96], [0.42, 6.92, 28.75], [7.76, 8.14, 28.46], [8.62, 3.17, 28.28], [0.45, 9.38, 27.91], [8.16, 5.28, 27.81], [0.45, 2.25, 27.16], [5.93, 0.2, 26.9], [7.28, 2.65, 26.72], [7.37, 7.02, 26.61], [8.55, 0.18, 26.27], [9.27, 7.36, 26.1]], "relaxed_positions_A": [[9.89, 9.87, 7.21], [3.44, 8.21, 7.18], [1.56, 6.42, 7.27], [3.38, 3.41, 7.28], [1.52, 1.6, 7.2], [2.57, 7.23, 8.61], [1.3, 8.68, 8.77], [3.93, 5.93, 8.69], [2.38, 2.61, 8.63], [1.01, 3.9, 8.71], [3.67, 1.17, 8.8], [1.63, 6.36, 10.0], [3.62, 8.28, 9.84], [1.35, 1.55, 9.87], [3.32, 3.49, 10.01], [9.87, 9.88, 11.02], [9.89, 4.94, 10.99], [1.52, 8.39, 11.98], [3.44, 6.47, 11.98], [1.52, 3.44, 11.98], [3.44, 1.52, 11.98], [2.48, 7.43, 13.32], [3.83, 8.78, 13.32], [1.12, 6.07, 13.32], [2.48, 2.48, 13.32], [3.83, 3.83, 13.32], [1.12, 1.12, 13.32], [3.44, 6.47, 14.66], [1.52, 8.39, 14.66], [3.44, 1.52, 14.66], [1.52, 3.44, 14.66], [0.0, 0.0, 15.64], [0.0, 4.95, 15.64], [3.44, 8.39, 16.62], [1.52, 6.47, 16.62], [3.44, 3.44, 16.62], [1.52, 1.52, 16.62], [2.48, 7.43, 17.96], [1.12, 8.78, 17.96], [3.83, 6.07, 17.96], [2.48, 2.48, 17.96], [1.12, 3.83, 17.96], [3.83, 1.12, 17.96], [1.5, 6.53, 19.33], [3.37, 8.46, 19.29], [1.55, 1.51, 19.32], [3.4, 3.48, 19.29], [0.28, 9.68, 20.26], [0.09, 4.86, 20.26], [1.48, 8.28, 21.77], [3.57, 6.6, 21.14], [1.52, 3.29, 21.32], [3.84, 1.71, 21.31], [2.89, 7.39, 22.71], [3.85, 9.01, 22.48], [1.68, 5.97, 22.95], [2.73, 2.61, 22.59], [3.87, 4.13, 22.3], [1.79, 1.01, 22.8], [4.36, 6.66, 23.61], [2.28, 8.0, 24.55], [4.08, 2.12, 24.01], [1.79, 3.45, 23.97], [9.31, 4.23, 25.31], [4.94, 9.87, 7.21], [8.39, 8.21, 7.18], [6.51, 6.42, 7.27], [8.33, 3.41, 7.28], [6.47, 1.6, 7.2], [7.52, 7.23, 8.61], [6.25, 8.68, 8.77], [8.88, 5.93, 8.69], [7.33, 2.61, 8.63], [5.96, 3.9, 8.71], [8.62, 1.17, 8.8], [6.58, 6.36, 10.0], [8.57, 8.28, 9.84], [6.3, 1.55, 9.87], [8.27, 3.49, 10.01], [4.92, 9.88, 11.02], [4.94, 4.94, 10.99], [6.47, 8.39, 11.98], [8.39, 6.47, 11.98], [6.47, 3.44, 11.98], [8.39, 1.52, 11.98], [7.43, 7.43, 13.32], [8.78, 8.78, 13.32], [6.07, 6.07, 13.32], [7.43, 2.48, 13.32], [8.78, 3.83, 13.32], [6.07, 1.12, 13.32], [8.39, 6.47, 14.66], [6.47, 8.39, 14.66], [8.39, 1.52, 14.66], [6.47, 3.44, 14.66], [4.95, 0.0, 15.64], [4.95, 4.95, 15.64], [8.39, 8.39, 16.62], [6.47, 6.47, 16.62], [8.39, 3.44, 16.62], [6.47, 1.52, 16.62], [7.43, 7.43, 17.96], [6.07, 8.78, 17.96], [8.78, 6.07, 17.96], [7.43, 2.48, 17.96], [6.07, 3.83, 17.96], [8.78, 1.12, 17.96], [6.48, 6.41, 19.26], [8.32, 8.38, 19.34], [6.49, 1.56, 19.34], [8.32, 3.53, 19.27], [5.08, 9.77, 20.33], [5.16, 4.77, 20.33], [6.19, 7.76, 21.43], [8.59, 6.37, 21.39], [6.64, 3.38, 21.67], [8.8, 1.69, 21.06], [7.59, 7.45, 22.63], [8.63, 8.89, 21.98], [6.93, 5.81, 23.3], [7.79, 2.15, 22.59], [8.94, 3.66, 22.9], [6.5, 0.81, 22.22], [9.08, 7.23, 23.99], [6.75, 8.5, 23.92], [8.93, 1.04, 23.59], [6.94, 2.5, 24.33], [6.26, 5.06, 25.65], [4.36, 3.89, 37.66], [3.63, 1.15, 37.66], [7.3, 3.69, 37.01], [2.47, 4.33, 37.22], [5.94, 6.16, 37.01], [0.47, 4.09, 36.67], [3.18, 6.01, 36.04], [5.42, 1.93, 35.91], [2.86, 3.16, 35.39], [3.71, 8.11, 35.54], [5.41, 4.43, 35.09], [3.27, 0.29, 34.88], [5.25, 7.31, 34.29], [1.16, 5.13, 34.1], [2.41, 7.68, 33.72], [2.38, 1.91, 33.7], [3.64, 5.12, 33.31], [4.48, 2.32, 33.11], [6.51, 5.25, 32.5], [9.29, 4.41, 32.33], [1.95, 3.17, 31.94], [6.12, 3.17, 31.94], [4.34, 6.88, 31.54], [1.55, 6.04, 31.38], [4.47, 4.02, 30.75], [3.63, 1.23, 30.54], [7.35, 3.61, 30.12], [2.37, 4.44, 30.17], [6.1, 6.18, 29.77], [0.31, 3.96, 29.54], [3.25, 6.07, 29.0], [5.42, 1.91, 28.77], [2.89, 3.21, 28.45], [3.62, 8.13, 28.36], [5.4, 4.39, 28.04], [3.2, 0.31, 27.78], [5.33, 7.32, 27.23], [1.15, 5.18, 26.98], [2.38, 7.7, 26.68], [2.52, 2.06, 26.63], [3.68, 5.19, 26.26], [4.41, 2.42, 26.08], [9.31, 8.84, 37.66], [8.58, 6.1, 37.66], [2.35, 8.64, 37.01], [7.42, 9.28, 37.22], [0.99, 1.21, 37.01], [5.43, 9.04, 36.67], [8.13, 1.06, 36.04], [0.47, 6.89, 35.91], [7.81, 8.11, 35.39], [8.66, 3.15, 35.54], [0.46, 9.39, 35.09], [8.22, 5.24, 34.88], [0.3, 2.36, 34.29], [6.11, 0.18, 34.1], [7.36, 2.73, 33.72], [7.33, 6.86, 33.7], [8.59, 0.17, 33.31], [9.43, 7.27, 33.11], [1.56, 0.3, 32.5], [4.34, 9.36, 32.33], [6.9, 8.12, 31.94], [1.17, 8.12, 31.94], [9.29, 1.93, 31.54], [6.51, 1.1, 31.38], [9.42, 8.97, 30.75], [8.58, 6.17, 30.55], [2.38, 8.57, 30.16], [7.31, 9.38, 30.17], [1.16, 1.21, 29.76], [5.24, 8.94, 29.58], [8.21, 1.09, 28.98], [0.45, 6.88, 28.78], [7.8, 8.12, 28.48], [8.65, 3.14, 28.29], [0.46, 9.35, 27.96], [8.18, 5.24, 27.79], [0.5, 2.19, 27.2], [5.98, 0.18, 26.93], [7.34, 2.64, 26.71], [7.36, 7.03, 26.61], [8.59, 0.15, 26.27], [9.28, 7.33, 26.09]], "largest_force_eV_per_A": 0.075}, "notes_on_the_results": {"warnings": ["AgTaF₆'s bare levels, and so the dipole, are those of its partly filled plane, and may be far from a real surface's. So may the line-up, where the crystals hardly bond.", "The joined cell has rearranged, moving an atom of Ag in AgTaF₆ by 1.5 Å, and another search could end elsewhere."]}, "run_times": ["structure search with the learned potential PET-MAD and D3 (212 atoms): 1,366 s on 16 vCPUs (AMD EPYC).", "r²SCAN+rVV10 potentials and edges of a bulk crystal in our DFT code (16 atoms): 7 s on 16 vCPUs (AMD EPYC).", "HSE06 band edges of a bulk crystal in our DFT code (16 atoms): 9 s on 16 vCPUs (AMD EPYC).", "r²SCAN+rVV10 relaxation of a slab in our DFT code, 7 runs (84 to 212 atoms): 102 to 3,458 s each on 16 vCPUs (Intel Xeon).", "r²SCAN+rVV10 single point of a slab in our DFT code, 3 runs (212 atoms): 460 to 505 s each on 60 vCPUs (Intel Xeon).", "r²SCAN+rVV10 single point of a slab in our DFT code, 4 runs (84 to 128 atoms): 63 to 183 s each on 16 vCPUs (Intel Xeon)."]}